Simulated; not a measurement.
{"material": "P-3m1 PtTe₂(0001) on Fm-3m CdO(100)", "family": "metals on semiconductors and insulators", "design": {"substrate": "CdO", "film": "PtTe2", "fit": 1}, "method": "One abrupt interface between two stoichiometric slabs in vacuum, at 0 K, with the film strained to the substrate. Indices are on the axes of each space group's standard setting. Each crystal was relaxed beforehand in r²SCAN+rVV10 in VASP. The learned potential PET-MAD ranked its faces and endings, and with D3 chose the arrangement, and but for magnetic metals and some other magnets set the film's thinning and inner displacements and each slab's far face, which DFT holds as they are. r²SCAN+rVV10 in our DFT code (PAW, 480 eV, dipole correction) relaxed up to 6 Å on each side of the interface, and the same atoms of each slab alone, for up to three pairs of endings. The values are those of the pair with the highest work of separation less the cost of its two cuts, which is the potential's less what the bare slabs gain in DFT. Band edges are those of the unstrained bulk crystals in HSE06, plus any spin–orbit shift from r²SCAN in VASP, lined up by the atoms' potentials in each slab's middle, and followed to the interface along any field there.", "check_against_measurements": {"summary": "The barriers were compared with published measurements on 249 pairs, whatever face was measured and with a pair's two barriers related by its measured gap, and were 0.45 eV off for electrons and 0.53 for holes (root mean square), with the largest misses on wide gaps. Their differences between two substrates under one metal beat predicting none, though for electrons only narrowly without the gaps of over 5 eV, but those between two metals on one substrate didn't: they were 0.44 eV off against 0.38, though 70% of those measured at 0.2 eV or more had the right sign. The works were compared with those of 62 pairs, mostly from liquid drops on ceramics or glass and then raised by 28% (the median by which the solid metals' calculated surface energies exceed their liquids' measured surface tensions), and were 0.76 J/m² too high on average, most of all on nitrides, SiC and diamond, and their differences were worse than predicting none (1.04 against 0.54 J/m²). The dipole is unchecked. Where two metals' barriers were calculated to differ by 0.65 eV or more, the measured difference was typically a third of that, so a ranking of metals is the calculation's, and may not hold in real contacts. The 25 electron barriers that were calculated at 0.6 eV or less, with 1.5 eV or more for holes, were 0.5 eV too low on average. About a fifth of the library was added after this comparison: most of its magnets, ordered alloys and semimetals, every crystal of over 24 atoms, and those with Pr, Nd or a noble gas. Eleven electron barriers with those metals, seven of them Cr's, were then 0.77 eV off, or 0.43 without Cr on BN, which was 2.2 eV too low. Three more were stopped unfinished.", "properties": {"electron barrier": {"bar": "missed, with an error in a change of substrate of 0.63 eV, against a bar of 0.40 and 1.31 for predicting no change", "least_change_taken_as_resolved": "0.65 eV"}, "hole barrier": {"bar": "missed, with an error in a change of substrate of 0.80 eV, against a bar of 0.40 and 1.71 for predicting no change", "least_change_taken_as_resolved": "0.8 eV"}}, "failed": {"a barrier's change between two metals on one substrate": "an error of 0.44 eV, against a bar of 0.40 and 0.38 for predicting no change", "work of separation": "an error in a change of 1.04 J/m², against a bar of 0.45 and 0.54 for predicting no change"}}, "known_limit": "Against measurements of liquid metals on crystals with a gap, this method's works of separation did worse than predicting no change. They are those of ideal, clean faces, and can be many times the measured ones, above all on diamond, SiC and nitrides. Our DFT code often warns that a k-mesh, which is shifted off Γ, lacks the crystal's symmetry. For 107 bulk crystals with that warning, the HSE06 gaps were within 0.1 eV of VASP's. Its effect on the slabs is untested.", "warnings": ["Nothing tests how far the two crystals would react in time, or whether this interface could be grown. Other faces, endings or oxygen contents can give very different values."], "caution": "Some of these results are doubtful; see the notes after them.", "substrate": {"formula": "CdO", "space_group": "Fm-3m", "lattice_lengths_A": [4.706, 4.706, 4.706], "face": "(100)", "cells_in_the_ending": 1, "outer_planes_before_relaxing": "CdO, CdO at 2.4 Å", "on_the_relaxed_bare_face": "each element's outermost atom lies at a depth of 0.0 Å for O and 0.0 Å for Cd", "hse06_gap_eV": 0.88, "r2scan_rvv10_gap_without_spin_orbit_coupling_eV": 0.06, "spin_orbit_coupling_included": true, "bare_ionisation_energy_eV": 5.72, "bare_electron_affinity_eV": 4.84}, "film": {"formula": "PtTe2", "space_group": "P-3m1", "lattice_lengths_A": [4.042, 4.042, 5.304], "face": "(0001)", "cells_in_the_ending": 1, "outer_planes_before_relaxing": "Te, Pt at 1.4 Å, Te at 2.7 Å", "on_the_relaxed_bare_face": "each element's outermost atom lies at a depth of 0.0 Å for Te and 1.5 Å for Pt", "note": "The lattice lengths are the unstrained crystal's, and the bare levels the strained film's.", "bare_work_function_eV": 4.46}, "fit": "5 cells of PtTe₂(0001) on 6 of CdO(100), with [1-100] along [011], in 66.4 Å² and 165 atoms; the film is strained by −1.2% and −5.0% in the plane and +5.5% along its normal", "values": {"electron_barrier_eV": -0.22, "hole_barrier_eV": 1.1, "work_of_separation_J_per_m2": 0.61, "shortest_distance_across_A": 3.02, "interface_dipole_eV": -0.15}, "standard_errors": {"electron_barrier_eV": 0.22, "hole_barrier_eV": 0.22, "interface_dipole_eV": 0.22}, "definitions": {"electron_barrier_eV": "The substrate's conduction edge less the Fermi level.", "hole_barrier_eV": "The Fermi level less the substrate's valence edge.", "work_of_separation_J_per_m2": "The energy to part the interface into two relaxed slabs, with the film still strained.", "shortest_distance_across_A": "The shortest distance between an atom of the substrate and one of the film.", "interface_dipole_eV": "How far joining raises the film's levels against the substrate's, from where a common vacuum level puts them.", "standard_errors": "Rough allowances for tied endings, a field in a slab, charge in r²SCAN's bands or a semimetal's gap on the k-mesh. They aren't statistical, and leave out the method's own error."}, "search": ["the learned potential PET-MAD, with D3's dispersion, relaxed 32 placings, and has a work of separation of 0.57 J/m² for this one", "CdO ends, before relaxing and in one cell of its face, in CdO, CdO at 2.4 Å", "PtTe₂ ends, before relaxing and in one cell of its face, in Te, Pt at 1.4 Å, Te at 2.7 Å"], "other_endings": [], "bonding": "shortest distance across 3.02 Å (Te–Cd, the film's atom first); contacts within 1.17 times their covalent radii and 0.7 Å of both atoms' shortest: Te–Cd 7.5 per nm² at 3.02–3.27 Å", "structure": {"cell_A": [[-6.655, 0.0, 0.0], [-3.327, -9.982, 0.0], [0.0, 0.0, 51.84]], "symbols": "Cd O Cd O Cd O Cd O Cd O Cd O Cd O Cd O Cd O Cd O Cd O Cd O Cd O Cd O Cd O Cd O Cd O Cd O Cd O Cd O Cd O Cd O Cd O Cd O Cd O Cd O Cd O Cd O Cd O Cd O Cd O Cd O Cd O Cd O Cd O Cd O Cd O Cd O Cd O Cd O Cd O Cd O Cd O Cd O Cd O Cd O Cd O Cd O Cd O Cd O Cd O Cd O Cd O Cd O Cd O Cd O Cd O Cd O Cd O Cd O Te Pt Te Te Pt Te Te Pt Te Te Pt Te Te Pt Te Te Pt Te Te Pt Te Te Pt Te Te Pt Te Te Pt Te Te Pt Te Te Pt Te Te Pt Te Te Pt Te Te Pt Te", "substrate_atoms": 120, "positions_from_the_learned_potential_A": [[-4.99, -4.99, 6.79], [-6.66, -6.66, 6.78], [-6.66, -6.66, 9.11], [-5.0, -4.99, 9.12], [-4.99, -4.99, 11.45], [-6.65, -6.65, 11.45], [-6.65, -6.65, 13.8], [-4.99, -4.99, 13.8], [-4.99, -4.99, 16.16], [-6.65, -6.65, 16.16], [-6.65, -6.65, 18.51], [-4.99, -4.99, 18.51], [-4.99, -4.99, 20.86], [-6.65, -6.65, 20.86], [-6.65, -6.65, 23.22], [-4.99, -4.99, 23.22], [-4.99, -4.99, 25.55], [-6.66, -6.65, 25.55], [-6.65, -6.64, 27.88], [-4.99, -4.99, 27.89], [-4.99, -1.67, 6.79], [-6.66, -3.33, 6.78], [-6.66, -3.33, 9.11], [-5.0, -1.67, 9.12], [-4.99, -1.66, 11.45], [-6.65, -3.33, 11.45], [-6.65, -3.33, 13.8], [-4.99, -1.66, 13.8], [-4.99, -1.66, 16.16], [-6.65, -3.33, 16.16], [-6.65, -3.33, 18.51], [-4.99, -1.66, 18.51], [-4.99, -1.66, 20.86], [-6.65, -3.33, 20.86], [-6.65, -3.33, 23.22], [-4.99, -1.66, 23.22], [-4.99, -1.66, 25.55], [-6.65, -3.32, 25.55], [-6.65, -3.31, 27.87], [-4.98, -1.66, 27.89], [-8.32, -4.99, 6.79], [-3.33, -6.66, 6.78], [-3.33, -6.66, 9.11], [-1.67, -4.99, 9.12], [-1.66, -4.99, 11.45], [-3.33, -6.65, 11.45], [-3.33, -6.65, 13.8], [-1.66, -4.99, 13.8], [-1.66, -4.99, 16.16], [-3.33, -6.65, 16.16], [-3.33, -6.65, 18.51], [-1.66, -4.99, 18.51], [-1.66, -4.99, 20.86], [-3.33, -6.65, 20.86], [-3.33, -6.65, 23.22], [-1.66, -4.99, 23.22], [-8.32, -4.99, 25.55], [-3.33, -6.66, 25.55], [-3.33, -6.66, 27.87], [-8.32, -4.99, 27.89], [-1.66, -1.67, 6.79], [-3.33, -3.33, 6.78], [-3.33, -3.33, 9.11], [-1.67, -1.67, 9.12], [-1.66, -1.66, 11.45], [-3.33, -3.33, 11.45], [-3.33, -3.33, 13.8], [-1.66, -1.66, 13.8], [-1.66, -1.66, 16.16], [-3.33, -3.33, 16.16], [-3.33, -3.33, 18.51], [-1.66, -1.66, 18.51], [-1.66, -1.66, 20.86], [-3.33, -3.33, 20.86], [-3.33, -3.33, 23.22], [-1.66, -1.66, 23.22], [-1.67, -1.66, 25.55], [-3.33, -3.33, 25.55], [-3.33, -3.34, 27.88], [-1.67, -1.66, 27.88], [-4.99, -8.32, 6.79], [-3.33, -0.0, 6.78], [-3.33, -0.0, 9.11], [-5.0, -8.32, 9.12], [-4.99, -8.32, 11.45], [-3.33, -0.0, 11.45], [-3.33, -0.0, 13.8], [-4.99, -8.32, 13.8], [-4.99, -8.32, 16.16], [-3.33, -0.0, 16.16], [-3.33, -0.0, 18.51], [-4.99, -8.32, 18.51], [-4.99, -8.32, 20.86], [-3.33, -0.0, 20.86], [-3.33, -0.0, 23.22], [-4.99, -8.32, 23.22], [-4.99, -8.32, 25.55], [-6.66, -9.98, 25.55], [-6.65, -9.98, 27.88], [-5.0, -8.32, 27.88], [-8.32, -8.32, 6.79], [-6.66, -0.0, 6.78], [-0.0, -0.0, 9.11], [-8.32, -8.32, 9.12], [-8.32, -8.32, 11.45], [0.0, 0.0, 11.45], [0.0, 0.0, 13.8], [-8.32, -8.32, 13.8], [-8.32, -8.32, 16.16], [0.0, 0.0, 16.16], [0.0, 0.0, 18.51], [-8.32, -8.32, 18.51], [-8.32, -8.32, 20.86], [0.0, 0.0, 20.86], [0.0, 0.0, 23.22], [-8.32, -8.32, 23.22], [-8.31, -8.32, 25.55], [-9.98, -9.98, 25.55], [-9.98, -9.98, 27.87], [-8.31, -8.32, 27.89], [-5.14, -2.04, 45.06], [-4.06, -0.04, 43.61], [-6.31, -0.04, 42.17], [-5.29, -2.03, 39.39], [-4.21, -0.03, 37.95], [-6.45, -0.03, 36.52], [-5.43, -2.03, 33.72], [-4.36, -0.04, 32.27], [-6.63, -0.04, 30.88], [-1.82, -4.03, 45.06], [-0.74, -2.04, 43.61], [-2.99, -2.03, 42.17], [-1.97, -4.02, 39.39], [-0.88, -2.03, 37.95], [-3.12, -2.03, 36.52], [-2.11, -4.03, 33.74], [-1.03, -2.04, 32.31], [-3.26, -2.05, 30.84], [-8.47, -8.02, 45.06], [-7.39, -6.03, 43.61], [-2.99, -6.03, 42.17], [-8.62, -8.02, 39.39], [-7.54, -6.02, 37.95], [-3.12, -6.02, 36.52], [-8.75, -8.03, 33.72], [-7.69, -6.03, 32.3], [-3.28, -6.04, 30.87], [-5.14, -6.03, 45.06], [-4.06, -4.03, 43.61], [-6.31, -4.03, 42.17], [-5.29, -6.02, 39.39], [-4.21, -4.03, 37.95], [-6.45, -4.03, 36.52], [-5.44, -6.03, 33.74], [-4.36, -4.02, 32.3], [-6.61, -4.02, 30.87], [-1.82, -0.04, 45.06], [-4.06, -8.03, 43.61], [-6.31, -8.02, 42.17], [-1.97, -0.03, 39.39], [-4.21, -8.02, 37.95], [-6.45, -8.02, 36.52], [-2.12, -0.04, 33.73], [-4.36, -8.02, 32.31], [-6.59, -8.01, 30.84]], "relaxed_positions_A": [[-4.99, -4.99, 6.79], [-6.66, -6.66, 6.78], [-6.66, -6.66, 9.11], [-5.0, -4.99, 9.12], [-4.99, -4.99, 11.45], [-6.65, -6.65, 11.45], [-6.65, -6.65, 13.8], [-4.99, -4.99, 13.8], [-4.99, -4.99, 16.16], [-6.65, -6.65, 16.16], [-6.65, -6.65, 18.51], [-4.99, -4.99, 18.51], [-4.99, -4.99, 20.86], [-6.65, -6.65, 20.86], [-6.65, -6.65, 23.22], [-4.99, -4.99, 23.22], [-4.99, -4.99, 25.55], [-6.66, -6.65, 25.55], [-6.66, -6.64, 27.87], [-4.99, -5.0, 27.88], [-4.99, -1.67, 6.79], [-6.66, -3.33, 6.78], [-6.66, -3.33, 9.11], [-5.0, -1.67, 9.12], [-4.99, -1.66, 11.45], [-6.65, -3.33, 11.45], [-6.65, -3.33, 13.8], [-4.99, -1.66, 13.8], [-4.99, -1.66, 16.16], [-6.65, -3.33, 16.16], [-6.65, -3.33, 18.51], [-4.99, -1.66, 18.51], [-4.99, -1.66, 20.86], [-6.65, -3.33, 20.86], [-6.65, -3.33, 23.22], [-4.99, -1.66, 23.22], [-4.99, -1.66, 25.55], [-6.65, -3.32, 25.55], [-6.66, -3.31, 27.87], [-4.98, -1.67, 27.89], [-8.32, -4.99, 6.79], [-3.33, -6.66, 6.78], [-3.33, -6.66, 9.11], [-1.67, -4.99, 9.12], [-1.66, -4.99, 11.45], [-3.33, -6.65, 11.45], [-3.33, -6.65, 13.8], [-1.66, -4.99, 13.8], [-1.66, -4.99, 16.16], [-3.33, -6.65, 16.16], [-3.33, -6.65, 18.51], [-1.66, -4.99, 18.51], [-1.66, -4.99, 20.86], [-3.33, -6.65, 20.86], [-3.33, -6.65, 23.22], [-1.66, -4.99, 23.22], [-8.32, -4.99, 25.55], [-3.33, -6.66, 25.55], [-3.33, -6.67, 27.87], [-8.32, -4.98, 27.89], [-1.66, -1.67, 6.79], [-3.33, -3.33, 6.78], [-3.33, -3.33, 9.11], [-1.67, -1.67, 9.12], [-1.66, -1.66, 11.45], [-3.33, -3.33, 11.45], [-3.33, -3.33, 13.8], [-1.66, -1.66, 13.8], [-1.66, -1.66, 16.16], [-3.33, -3.33, 16.16], [-3.33, -3.33, 18.51], [-1.66, -1.66, 18.51], [-1.66, -1.66, 20.86], [-3.33, -3.33, 20.86], [-3.33, -3.33, 23.22], [-1.66, -1.66, 23.22], [-1.67, -1.66, 25.55], [-3.33, -3.33, 25.55], [-3.33, -3.34, 27.87], [-1.67, -1.66, 27.87], [-4.99, -8.32, 6.79], [-3.33, -0.0, 6.78], [-3.33, -0.0, 9.11], [-5.0, -8.32, 9.12], [-4.99, -8.32, 11.45], [-3.33, 0.0, 11.45], [-3.33, 0.0, 13.8], [-4.99, -8.32, 13.8], [-4.99, -8.32, 16.16], [-3.33, 0.0, 16.16], [-3.33, 0.0, 18.51], [-4.99, -8.32, 18.51], [-4.99, -8.32, 20.86], [-3.33, 0.0, 20.86], [-3.33, 0.0, 23.22], [-4.99, -8.32, 23.22], [-4.99, -8.32, 25.55], [-6.66, -9.98, 25.55], [-6.66, -9.98, 27.87], [-5.0, -8.32, 27.87], [-8.32, -8.32, 6.79], [-6.66, -0.0, 6.78], [-0.0, -0.0, 9.11], [-8.32, -8.32, 9.12], [-8.32, -8.32, 11.45], [0.0, 0.0, 11.45], [0.0, 0.0, 13.8], [-8.32, -8.32, 13.8], [-8.32, -8.32, 16.16], [0.0, 0.0, 16.16], [0.0, 0.0, 18.51], [-8.32, -8.32, 18.51], [-8.32, -8.32, 20.86], [0.0, 0.0, 20.86], [0.0, 0.0, 23.22], [-8.32, -8.32, 23.22], [-8.32, -8.32, 25.55], [-9.98, -9.98, 25.55], [-9.98, -9.98, 27.86], [-8.31, -8.31, 27.89], [-5.15, -2.02, 45.05], [-4.08, -0.03, 43.59], [-6.32, -0.02, 42.16], [-5.3, -2.01, 39.37], [-4.22, -0.02, 37.94], [-6.46, -0.02, 36.5], [-5.42, -2.03, 33.7], [-4.36, -0.04, 32.29], [-6.61, -0.04, 30.88], [-1.83, -4.02, 45.05], [-0.75, -2.02, 43.59], [-3.0, -2.02, 42.16], [-1.98, -4.01, 39.37], [-0.89, -2.01, 37.94], [-3.13, -2.02, 36.5], [-2.11, -4.03, 33.71], [-1.03, -2.04, 32.32], [-3.26, -2.05, 30.84], [-8.48, -8.01, 45.05], [-7.4, -6.02, 43.59], [-3.0, -6.01, 42.16], [-8.63, -8.0, 39.37], [-7.55, -6.01, 37.94], [-3.13, -6.01, 36.5], [-8.75, -8.03, 33.7], [-7.68, -6.03, 32.3], [-3.28, -6.04, 30.87], [-5.15, -6.01, 45.05], [-4.08, -4.02, 43.59], [-6.32, -4.02, 42.16], [-5.3, -6.01, 39.37], [-4.22, -4.01, 37.94], [-6.46, -4.01, 36.5], [-5.44, -6.03, 33.71], [-4.36, -4.03, 32.3], [-6.6, -4.02, 30.87], [-1.83, -0.02, 45.05], [-4.08, -8.01, 43.59], [-6.32, -8.01, 42.16], [-1.98, -0.02, 39.37], [-4.22, -8.0, 37.94], [-6.46, -8.01, 36.5], [-2.12, -0.04, 33.72], [-4.36, -8.02, 32.32], [-6.58, -8.01, 30.84]], "largest_force_eV_per_A": 0.026}, "notes_on_the_results": {"warnings": ["r²SCAN all but closes CdO's gap, so its edges are less sure.", "The Fermi level has reached r²SCAN's own conduction band, whose carriers hold it back, so the barriers are less sure. The edges are read just behind the relaxed atoms.", "A negative barrier's size isn't reliable, since the edges were corrected after the charge had settled, and the k-mesh misses the band's extremum. It means that there is little or no barrier, and that the other is about the gap."]}, "run_times": ["structure search with the learned potential PET-MAD and D3 (165 atoms): 216 s on 16 vCPUs (AMD EPYC).", "r²SCAN+rVV10 potentials and edges of a bulk crystal in our DFT code (2 atoms): 6 s on 16 vCPUs (AMD EPYC).", "HSE06 band edges of a bulk crystal in our DFT code (2 atoms): 5 s on 16 vCPUs (AMD EPYC).", "r²SCAN+rVV10 relaxation of a slab in our DFT code, 3 runs (45 to 165 atoms): 91 to 473 s each on 16 vCPUs (AMD EPYC, Intel Xeon).", "r²SCAN+rVV10 single point of a slab in our DFT code (165 atoms): 382 s on 60 vCPUs (Intel Xeon).", "r²SCAN+rVV10 single point of a slab in our DFT code, 2 runs (45 to 120 atoms): 78 to 159 s each on 16 vCPUs (AMD EPYC, Intel Xeon)."]}